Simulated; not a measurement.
{"material": "Pnma SrHfO₃(001) on F-43m InSb(110)", "family": "junctions of semiconductors and insulators", "design": {"substrate": "InSb", "film": "SrHfO3", "fit": 1}, "method": "One abrupt interface between two stoichiometric slabs in vacuum, at 0 K, with the film strained to the substrate. Indices are on the axes of each space group's standard setting. Each crystal was relaxed beforehand in r²SCAN+rVV10 in VASP. The learned potential PET-MAD ranked its faces and endings, and with D3 chose the arrangement, and but for magnetic metals and some other magnets set the film's thinning and inner displacements and each slab's far face, which DFT holds as they are. r²SCAN+rVV10 in our DFT code (PAW, 480 eV, dipole correction) relaxed up to 6 Å on each side of the interface, and the same atoms of each slab alone, for up to three pairs of endings. The values are those of the pair with the highest work of separation less the cost of its two cuts, which is the potential's less what the bare slabs gain in DFT. That pair's bare film is then compared, by its shape, with a table, made once beforehand, of the substrates that this library's calculations relaxed for the same cut of its face. Here the most like of them lies clearly above the lowest in a cell that tiles this one, of those with no more paired anions. So the film is also started from that lowest slab, strained to fit, and relaxed and run in the same way as the search's. It ends 0.14 J/m² lower, so the work of separation, the film's bare levels and the dipole are that film's. The field that carries the film's band edges to the interface in the joined cell is still fitted with the search's own film. Band edges are those of the unstrained bulk crystals in HSE06, plus any spin–orbit shift, lined up by the atoms' potentials in each slab's middle, and followed to the interface along any field there. The spin–orbit shifts of InSb are HSE06's own, on that build. They're how far the whole zone's edges move, against the mean potential, when the coupling is turned on. The spin–orbit shifts of SrHfO₃ are from r²SCAN in VASP.", "check_against_measurements": {"summary": "The valence offsets were compared with published measurements on 103 pairs, whatever face was measured, and the conduction offsets on 40, many of them derived from measured gaps. They were 0.91 and 0.93 eV off (root mean square). Half of the valence offsets were within 0.38 eV, but 19 missed by over 1 eV, and the worst by 3.9 eV. Sorted afterwards, those with a face that is said to be made neutral by a partly filled plane, or with a warning of a field, did no better than predicting no change, and those with a gap of over 6 eV were about 1.2 eV off. The work and the dipole are unchecked. About a fifth of the library was added after this comparison: most of its magnets, ordered alloys and semimetals, every crystal of over 24 atoms, and those with Pr, Nd or a noble gas.", "properties": {"valence offset": {"bar": "missed, with a mean error in a change of 0.92 eV, against a bar of 0.35 and 1.76 for predicting no change", "least_change_taken_as_resolved": "0.95 eV"}, "conduction offset": {"bar": "missed, with a mean error in a change of 0.70 eV, against a bar of 0.35 and 1.42 for predicting no change", "least_change_taken_as_resolved": "0.95 eV"}}}, "known_limit": "Our DFT code often warns that a k-mesh, which is shifted off Γ, lacks the crystal's symmetry. For 107 bulk crystals with that warning, the HSE06 gaps were within 0.1 eV of VASP's. Its effect on the slabs is untested.", "warnings": ["Nothing tests how far the two crystals would react in time, or whether this interface could be grown. Other faces, endings or oxygen contents can give very different values."], "caution": "Some of these results are doubtful; see the notes after them.", "substrate": {"formula": "InSb", "space_group": "F-43m", "lattice_lengths_A": [6.528, 6.528, 6.528], "face": "(110)", "cells_in_the_ending": 1, "outer_planes_before_relaxing": "InSb, InSb at 2.3 Å", "on_the_relaxed_bare_face": "each element's outermost atom lies at a depth of 0.0 Å for Sb and 0.8 Å for In", "hse06_gap_eV": 0.06, "r2scan_rvv10_gap_without_spin_orbit_coupling_eV": 0.09, "spin_orbit_coupling_included": true, "bare_ionisation_energy_eV": 4.56, "bare_electron_affinity_eV": 4.5}, "film": {"formula": "SrHfO3", "space_group": "Pnma", "lattice_lengths_A": [5.779, 8.146, 5.761], "face": "(001)", "cells_in_the_ending": 1, "outer_planes_before_relaxing": "O, O at 0.4 Å, O at 1.2 Å, Sr₂Hf₂ at 1.6 Å (the cut goes through a plane of O₂, and leaves it partly filled, with O)", "on_the_relaxed_bare_face": "each element's outermost atom lies at a depth of 0.0 Å for O, 0.7 Å for Sr and 1.0 Å for Hf", "note": "The lattice lengths are the unstrained crystal's, and the bare levels the strained film's.", "hse06_gap_eV": 5.74, "r2scan_rvv10_gap_without_spin_orbit_coupling_eV": 4.77, "spin_orbit_coupling_included": true, "bare_ionisation_energy_eV": 7.32, "bare_electron_affinity_eV": 1.58}, "fit": "2 cells of SrHfO₃(001) on 3 of InSb(110), with [010] along [1-1-2], in 90.4 Å² and 200 atoms; the film is strained by −1.9% and −2.2% in the plane and +1.5% along its normal", "values": {"valence_offset_eV": -3.49, "conduction_offset_eV": 2.18, "work_of_separation_J_per_m2": 0.6, "shortest_distance_across_A": 2.16, "interface_dipole_eV": -0.74, "alignment": "straddling (type I), with the lower conduction edge in InSb and the higher valence edge in InSb"}, "standard_errors": {}, "definitions": {"valence_offset_eV": "The film's valence edge less the substrate's.", "conduction_offset_eV": "The film's conduction edge less the substrate's.", "work_of_separation_J_per_m2": "The energy to part the interface into two relaxed slabs, with the film still strained.", "shortest_distance_across_A": "The shortest distance between an atom of the substrate and one of the film.", "interface_dipole_eV": "How far joining raises the film's levels against the substrate's, from where a common vacuum level puts them."}, "search": ["the learned potential PET-MAD, with D3's dispersion, relaxed 48 placings of 2 pairs of endings, and has a work of separation of 0.72 J/m² for this one, against its own bare slabs", "InSb ends, before relaxing and in one cell of its face, in InSb, InSb at 2.3 Å", "SrHfO₃ ends, before relaxing and in one cell of its face, in O, O at 0.4 Å, O at 1.2 Å, Sr₂Hf₂ at 1.6 Å (the cut goes through a plane of O₂, and leaves it partly filled, with O)"], "other_endings": ["with SrHfO₃ ending in O₂, O at 0.9 Å, Sr₂Hf₂ at 1.3 Å, O at 1.7 Å, the search's own cells rank 0.09 J/m² behind in the same DFT, and that pair was taken no further"], "bonding": "shortest distance across 2.16 Å (O–In, the film's atom first); contacts within 1.17 times their covalent radii and 0.7 Å of both atoms' shortest: O–In 2.2 per nm² at 2.16–2.20 Å, Hf–Sb 2.2 per nm² at 3.13–3.17 Å, Sr–Sb 4.4 per nm² at 3.20–3.75 Å", "structure": {"cell_A": [[4.616, 6.528, 0.0], [-9.231, 6.528, 0.0], [0.0, 0.0, 56.0]], "symbols": "In Sb In Sb In Sb In Sb In Sb In Sb In Sb In Sb In Sb In Sb In Sb In Sb In Sb In Sb In Sb In Sb In Sb In Sb In Sb In Sb In Sb In Sb In Sb In Sb In Sb In Sb In Sb In Sb In Sb In Sb O O O Sr Hf Hf Sr O O O O O O Sr Hf Hf Sr O O O O O O Sr Hf Hf Sr O O O O O O Sr Hf Hf Sr O O O O O O Sr Hf Hf Sr O O O O O O Sr Hf Hf Sr O O O O O O Sr Hf Hf Sr O O O O O O Sr Hf Hf Sr O O O O O O Sr Hf Hf Sr O O O O O O Sr Hf Hf Sr O O O O O O Sr Hf Hf Sr O O O O O O Sr Hf Hf Sr O O O O O O Sr Hf Hf Sr O O O O O O Sr Hf Hf Sr O O O", "substrate_atoms": 60, "positions_from_the_learned_potential_A": [[-2.31, 10.26, 7.55], [-4.62, 11.63, 6.73], [-4.61, 6.47, 9.23], [-2.3, 8.11, 9.33], [-2.31, 9.79, 11.6], [-4.62, 11.42, 11.6], [-4.62, 6.53, 13.91], [-2.31, 8.16, 13.91], [-2.31, 9.79, 16.22], [-4.62, 11.42, 16.22], [-4.62, 6.53, 18.52], [-2.31, 8.16, 18.52], [-2.31, 9.79, 20.83], [-4.62, 11.42, 20.83], [-4.62, 6.53, 23.14], [-2.31, 8.16, 23.14], [-2.3, 9.72, 25.52], [-4.51, 11.48, 25.46], [-4.78, 6.89, 27.63], [-2.24, 8.1, 27.86], [2.3, 3.73, 7.55], [0.0, 5.1, 6.73], [-4.61, 13.0, 9.23], [-6.92, 8.11, 9.33], [2.31, 3.26, 11.6], [-0.0, 4.9, 11.6], [0.0, 0.0, 13.91], [-6.92, 8.16, 13.91], [-6.92, 9.79, 16.22], [-0.0, 4.9, 16.22], [0.0, 0.0, 18.52], [-6.92, 8.16, 18.52], [2.31, 3.26, 20.83], [-0.0, 4.9, 20.83], [0.0, 0.0, 23.14], [-6.92, 8.16, 23.14], [2.4, 3.42, 25.25], [-0.04, 4.77, 25.3], [0.12, 0.46, 27.45], [-6.95, 8.7, 27.65], [-2.31, 3.73, 7.55], [-4.62, 5.1, 6.73], [0.01, 6.47, 9.23], [2.31, 8.11, 9.33], [-2.31, 3.26, 11.6], [-4.62, 4.9, 11.6], [0.0, 6.53, 13.91], [-2.31, 1.63, 13.91], [-2.31, 3.26, 16.22], [-4.62, 4.9, 16.22], [0.0, 6.53, 18.52], [2.31, 8.16, 18.52], [-2.31, 3.26, 20.83], [-4.62, 4.9, 20.83], [0.0, 6.53, 23.14], [-2.31, 1.63, 23.14], [-2.42, 3.23, 25.51], [-4.69, 4.93, 25.53], [0.02, 6.48, 27.45], [2.25, 8.2, 27.86], [-6.52, 9.87, 49.27], [-7.22, 5.66, 49.18], [-2.34, 9.44, 48.68], [-6.91, 7.77, 48.21], [-3.17, 7.65, 48.24], [-5.95, 4.6, 48.17], [-4.56, 10.98, 48.35], [0.07, 2.85, 48.08], [0.04, 0.1, 46.99], [2.48, 4.04, 46.64], [-6.79, 4.99, 46.44], [-4.48, 8.77, 46.81], [-6.87, 7.76, 45.71], [2.34, 6.09, 45.26], [-5.73, 9.4, 45.29], [-8.09, 6.17, 45.3], [-4.65, 6.2, 45.32], [-4.58, 11.04, 44.85], [0.05, 0.78, 43.99], [2.02, 3.55, 43.99], [-6.87, 5.68, 43.65], [-4.91, 8.44, 43.65], [-2.36, 9.46, 42.79], [-7.0, 7.85, 42.37], [-3.44, 7.78, 42.36], [-5.75, 4.52, 42.36], [-4.5, 10.97, 42.34], [0.1, 2.83, 41.92], [-0.01, 0.08, 41.07], [2.65, 3.85, 41.07], [-6.93, 4.98, 40.72], [-4.28, 8.74, 40.73], [-6.83, 7.73, 39.87], [2.43, 6.08, 39.45], [-5.75, 9.41, 39.44], [-8.05, 6.15, 39.44], [-4.69, 6.22, 39.42], [-4.66, 11.09, 39.0], [0.05, 0.78, 38.15], [2.02, 3.55, 38.14], [-6.87, 5.68, 37.8], [-4.91, 8.44, 37.81], [-2.36, 9.46, 36.95], [-7.0, 7.85, 36.53], [-3.44, 7.78, 36.51], [-5.75, 4.52, 36.51], [-4.5, 10.97, 36.5], [0.1, 2.83, 36.07], [-0.01, 0.08, 35.23], [2.65, 3.85, 35.22], [-6.9, 5.02, 34.87], [-4.29, 8.8, 34.97], [-6.94, 7.81, 34.02], [2.42, 6.07, 33.56], [-5.72, 9.4, 33.61], [-8.03, 6.15, 33.6], [-4.6, 6.18, 33.65], [-4.6, 11.06, 33.22], [-0.08, 0.74, 32.38], [2.25, 3.5, 32.09], [-6.9, 5.72, 31.93], [-4.66, 8.2, 32.33], [-2.35, 9.53, 31.07], [-6.9, 7.85, 30.71], [-3.6, 7.93, 30.64], [-5.58, 4.49, 30.75], [-4.54, 11.1, 30.77], [0.05, 2.85, 30.41], [-8.9, 6.61, 29.6], [-4.92, 9.05, 29.81], [-1.9, 6.61, 49.27], [-2.6, 2.39, 49.18], [2.27, 6.17, 48.68], [-2.3, 4.5, 48.21], [1.45, 4.39, 48.24], [-1.33, 1.33, 48.17], [0.06, 7.72, 48.35], [-4.54, 6.11, 48.08], [-4.57, 3.36, 46.99], [-2.13, 7.31, 46.64], [-2.17, 1.73, 46.44], [0.14, 5.51, 46.81], [-2.25, 4.5, 45.71], [-2.27, 9.36, 45.26], [-1.11, 6.14, 45.29], [-3.48, 2.91, 45.3], [-0.04, 2.94, 45.32], [0.04, 7.77, 44.85], [-4.56, 4.05, 43.99], [-2.6, 6.82, 43.99], [-2.25, 2.42, 43.65], [-0.29, 5.18, 43.65], [2.26, 6.2, 42.79], [-2.38, 4.58, 42.37], [1.18, 4.52, 42.36], [-1.13, 1.25, 42.36], [0.12, 7.71, 42.34], [-4.52, 6.09, 41.92], [-4.62, 3.35, 41.07], [-1.97, 7.11, 41.07], [-2.31, 1.72, 40.72], [0.34, 5.48, 40.73], [-2.21, 4.47, 39.87], [-2.19, 9.34, 39.45], [-1.13, 6.15, 39.44], [-3.44, 2.88, 39.44], [-0.07, 2.95, 39.42], [-0.05, 7.83, 39.0], [-4.56, 4.05, 38.15], [-2.6, 6.82, 38.14], [-2.25, 2.42, 37.8], [-0.29, 5.18, 37.81], [2.26, 6.2, 36.95], [-2.38, 4.58, 36.53], [1.18, 4.52, 36.51], [-1.13, 1.25, 36.51], [0.12, 7.71, 36.5], [-4.52, 6.09, 36.07], [-4.62, 3.35, 35.23], [-1.97, 7.11, 35.22], [-2.3, 1.71, 34.84], [0.33, 5.51, 34.9], [-2.24, 4.49, 34.0], [-2.22, 9.39, 33.61], [-1.15, 6.16, 33.56], [-3.41, 2.86, 33.56], [0.01, 2.93, 33.57], [-0.1, 7.87, 33.15], [-4.63, 4.13, 32.42], [-2.39, 6.64, 31.94], [-2.36, 2.34, 31.85], [-0.04, 5.08, 32.18], [2.39, 6.07, 30.91], [-2.26, 4.47, 30.34], [1.05, 4.55, 30.66], [-1.02, 1.18, 30.66], [0.03, 7.81, 30.65], [-4.74, 6.25, 29.97], [-4.35, 3.45, 29.72], [-0.12, 5.59, 29.4]], "relaxed_positions_A": [[-2.31, 10.26, 7.55], [-4.62, 11.63, 6.73], [-4.61, 6.47, 9.23], [-2.3, 8.11, 9.33], [-2.31, 9.79, 11.6], [-4.62, 11.42, 11.6], [-4.62, 6.53, 13.91], [-2.31, 8.16, 13.91], [-2.31, 9.79, 16.22], [-4.62, 11.42, 16.22], [-4.62, 6.53, 18.52], [-2.31, 8.16, 18.52], [-2.31, 9.79, 20.83], [-4.62, 11.42, 20.83], [-4.62, 6.53, 23.14], [-2.31, 8.16, 23.14], [-2.3, 9.73, 25.5], [-4.51, 11.48, 25.48], [-4.8, 6.91, 27.62], [-2.24, 8.09, 27.83], [2.3, 3.73, 7.55], [0.0, 5.1, 6.73], [-4.61, 13.0, 9.23], [-6.92, 8.11, 9.33], [2.31, 3.26, 11.6], [0.0, 4.9, 11.6], [0.0, 0.0, 13.91], [-6.92, 8.16, 13.91], [-6.92, 9.79, 16.22], [0.0, 4.9, 16.22], [0.0, 0.0, 18.52], [-6.92, 8.16, 18.52], [2.31, 3.26, 20.83], [0.0, 4.9, 20.83], [0.0, 0.0, 23.14], [-6.92, 8.16, 23.14], [2.41, 3.42, 25.23], [-0.04, 4.76, 25.3], [0.1, 0.46, 27.45], [-6.97, 8.72, 27.65], [-2.31, 3.73, 7.55], [-4.62, 5.1, 6.73], [0.01, 6.47, 9.23], [2.31, 8.11, 9.33], [-2.31, 3.26, 11.6], [-4.62, 4.9, 11.6], [0.0, 6.53, 13.91], [-2.31, 1.63, 13.91], [-2.31, 3.26, 16.22], [-4.62, 4.9, 16.22], [0.0, 6.53, 18.52], [2.31, 8.16, 18.52], [-2.31, 3.26, 20.83], [-4.62, 4.9, 20.83], [0.0, 6.53, 23.14], [-2.31, 1.63, 23.14], [-2.42, 3.23, 25.5], [-4.68, 4.93, 25.54], [0.02, 6.47, 27.45], [2.23, 8.2, 27.85], [-6.52, 9.88, 49.27], [-7.22, 5.67, 49.18], [-2.35, 9.44, 48.68], [-6.91, 7.77, 48.22], [-3.17, 7.66, 48.24], [-5.95, 4.6, 48.17], [-4.56, 10.99, 48.36], [0.07, 2.85, 48.09], [0.04, 0.1, 47.0], [2.48, 4.05, 46.64], [-6.79, 5.0, 46.45], [-4.48, 8.78, 46.82], [-6.87, 7.77, 45.71], [2.34, 6.1, 45.27], [-5.73, 9.41, 45.3], [-8.09, 6.18, 45.31], [-4.66, 6.21, 45.33], [-4.58, 11.05, 44.86], [0.05, 0.79, 44.0], [2.01, 3.56, 44.0], [-6.87, 5.69, 43.65], [-4.91, 8.45, 43.66], [-2.36, 9.47, 42.8], [-7.0, 7.86, 42.38], [-3.44, 7.79, 42.36], [-5.75, 4.52, 42.36], [-4.5, 10.98, 42.35], [0.1, 2.84, 41.93], [-0.01, 0.09, 41.08], [2.65, 3.86, 41.07], [-6.93, 4.99, 40.73], [-4.28, 8.75, 40.73], [-6.83, 7.74, 39.88], [2.43, 6.09, 39.46], [-5.75, 9.42, 39.44], [-8.06, 6.15, 39.44], [-4.69, 6.22, 39.43], [-4.66, 11.1, 39.01], [0.05, 0.79, 38.15], [2.01, 3.56, 38.15], [-6.87, 5.69, 37.8], [-4.91, 8.45, 37.81], [-2.36, 9.47, 36.95], [-7.0, 7.86, 36.53], [-3.44, 7.79, 36.52], [-5.75, 4.52, 36.52], [-4.5, 10.98, 36.5], [0.1, 2.84, 36.08], [-0.01, 0.09, 35.23], [2.65, 3.86, 35.23], [-6.9, 5.02, 34.88], [-4.29, 8.81, 34.98], [-6.93, 7.82, 34.03], [2.41, 6.07, 33.57], [-5.72, 9.4, 33.62], [-8.03, 6.15, 33.61], [-4.61, 6.19, 33.65], [-4.6, 11.06, 33.23], [-0.06, 0.74, 32.38], [2.25, 3.5, 32.09], [-6.88, 5.71, 31.96], [-4.66, 8.21, 32.33], [-2.34, 9.52, 31.06], [-6.89, 7.85, 30.73], [-3.6, 7.92, 30.64], [-5.58, 4.49, 30.75], [-4.54, 11.1, 30.78], [0.03, 2.87, 30.41], [-8.88, 6.63, 29.61], [-4.9, 9.05, 29.81], [-1.9, 6.61, 49.27], [-2.61, 2.4, 49.18], [2.27, 6.18, 48.68], [-2.3, 4.51, 48.22], [1.44, 4.4, 48.24], [-1.34, 1.34, 48.17], [0.06, 7.72, 48.36], [-4.54, 6.12, 48.09], [-4.58, 3.37, 47.0], [-2.13, 7.31, 46.64], [-2.17, 1.74, 46.45], [0.14, 5.52, 46.82], [-2.26, 4.5, 45.71], [-2.27, 9.37, 45.27], [-1.11, 6.14, 45.3], [-3.48, 2.91, 45.31], [-0.04, 2.95, 45.33], [0.04, 7.78, 44.86], [-4.57, 4.06, 44.0], [-2.6, 6.82, 44.0], [-2.26, 2.43, 43.65], [-0.29, 5.19, 43.66], [2.26, 6.21, 42.8], [-2.38, 4.59, 42.38], [1.18, 4.52, 42.36], [-1.13, 1.26, 42.36], [0.12, 7.72, 42.35], [-4.52, 6.1, 41.93], [-4.62, 3.36, 41.08], [-1.97, 7.12, 41.07], [-2.32, 1.72, 40.73], [0.34, 5.49, 40.73], [-2.21, 4.47, 39.88], [-2.19, 9.35, 39.46], [-1.13, 6.16, 39.44], [-3.44, 2.89, 39.44], [-0.07, 2.96, 39.43], [-0.05, 7.84, 39.01], [-4.57, 4.06, 38.15], [-2.6, 6.82, 38.15], [-2.26, 2.43, 37.8], [-0.29, 5.19, 37.81], [2.26, 6.21, 36.95], [-2.38, 4.59, 36.53], [1.18, 4.52, 36.52], [-1.13, 1.26, 36.52], [0.12, 7.72, 36.5], [-4.52, 6.1, 36.08], [-4.62, 3.36, 35.23], [-1.97, 7.12, 35.23], [-2.31, 1.72, 34.85], [0.33, 5.53, 34.91], [-2.24, 4.49, 34.01], [-2.23, 9.39, 33.6], [-1.14, 6.16, 33.57], [-3.42, 2.87, 33.57], [-0.0, 2.93, 33.58], [-0.1, 7.87, 33.15], [-4.61, 4.13, 32.41], [-2.4, 6.65, 31.96], [-2.35, 2.33, 31.87], [-0.03, 5.1, 32.19], [2.4, 6.07, 30.9], [-2.25, 4.46, 30.37], [1.05, 4.56, 30.67], [-1.01, 1.18, 30.66], [0.03, 7.8, 30.66], [-4.75, 6.26, 29.98], [-4.35, 3.45, 29.73], [-0.13, 5.59, 29.41]], "largest_force_eV_per_A": 0.03}, "notes_on_the_results": {"warnings": ["Spin–orbit coupling may close or invert InSb's gap, so its edges may be out by a few tenths of an eV.", "SrHfO₃'s bare levels, and so the dipole, are those of its partly filled plane, and may be far from a real surface's. So may the line-up, where the crystals hardly bond.", "Alone, the slab of SrHfO₃ has rearranged, moving an atom of O by 2.6 Å. Its bare levels are that slab's, and the work is measured against it.", "The joined cell is the search's own, and wasn't started again from the lower bare film, so it may not be the lowest. A lower one would have a higher work, and could have another line-up and dipole.", "The comparison with measurements had each search's own bare slabs and joined cell, so it doesn't test a work that is found this way.", "The comparison with measurements had no search of the whole zone, and took every spin–orbit shift from r²SCAN, so it doesn't test how the edges of InSb are found here."]}, "run_times": ["structure search with the learned potential PET-MAD and D3 (200 atoms): 392 s on 16 vCPUs (Intel Xeon).", "r²SCAN+rVV10 potentials and edges of a bulk crystal in our DFT code, 2 runs (2 to 20 atoms): 5 to 13 s each on 16 vCPUs (AMD EPYC).", "HSE06 band edges of a bulk crystal in our DFT code (2 atoms): 6 s on 16 vCPUs (AMD EPYC).", "HSE06 band edges of a bulk crystal in our DFT code (20 atoms): 32 s on 60 vCPUs (AMD EPYC).", "r²SCAN+rVV10 relaxation of a slab in our DFT code, 5 runs (60 to 200 atoms): 50 to 482 s each on 16 vCPUs (AMD EPYC, Intel Xeon).", "r²SCAN+rVV10 single point of a slab in our DFT code, 5 runs (60 to 200 atoms): 40 to 876 s each on 16 vCPUs (AMD EPYC, Intel Xeon).", "r²SCAN+rVV10 relaxation of the film that starts from the table's slab in our DFT code (140 atoms): 221 s on 16 vCPUs (Intel Xeon).", "r²SCAN+rVV10 single point of the film that starts from the table's slab in our DFT code (140 atoms): 123 s on 16 vCPUs (Intel Xeon).", "HSE06 band edges of InSb, at listed points and over the zone, in our DFT code (2 atoms): 8 s on 16 vCPUs (AMD EPYC).", "HSE06 band edges of InSb over the zone, without and with spin–orbit coupling, each started from r²SCAN, in our DFT code (2 atoms): 74 s on 16 vCPUs (Intel Xeon).", "HSE06 band edges of SrHfO₃, at listed points and over the zone, in our DFT code (20 atoms): 21 s on 16 vCPUs (AMD EPYC)."]}